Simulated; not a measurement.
{"formula": "Ra2CmSbO6", "space_group": "Fm-3m", "property": "orbital make-up of the electronic states", "method": {"name": "r²SCAN, with Löwdin's projections of the states", "program": "our DFT code", "known_error": "In our tests on 61 crystals, our DFT code and VASP agreed within 0.05 eV on a centre and 1 point on a share nine times in ten, but another choice of orbitals often changes a share by 10 to 60% of itself, and typically moves a centre by 0.1 eV, or by 0.3 for an early metal's d and 0.7 for a metal's p."}, "notes": ["Our DFT code projects the states on free atoms' orbitals, made orthogonal by Löwdin's method, and our own script averages over energy, so counts and shares are approximate.", "A shell's centre is the mean energy of the middle 80% of its filled states, over all its element's atoms, and its marks are the means around their 10% and 90% points. Its count includes its share of the bonds, so a formally empty shell has one too.", "What a shell has below the lowest energy that is counted, as in the 2s bands of N, O and F, is left out, so its count can be short.", "Energies are from the valence-band top, and states are counted down to −12 eV, or −17 for Sb 5s. A shell may have gaps between its marks, so its centre is a mean and needn't be a level. Weight in a distant band can pull a mark far out, and the centre too.", "In reality the 5f states of Cm are much changed by spin–orbit coupling and by correlation, which are left out, so their figures are only a rough guide.", "The shares of the highest filled and the lowest empty state are means over any states that are degenerate with them. Those within 0.3 eV can differ, since a flatter band nearby can outweigh that state.", "The empty d shell of Ra is projected on for the shares, and not for the counts.", "The d shells of Ra and Cm are wide enough to take in part of the neighbours' states, so their weight in the filled states can be too high.", "These states are calculated without spin–orbit coupling, which would split Sb 5p.", "The remaining notes are on the crystal's structure and ground state.", "Nearly all the compounds of Cm and Ra from which the hull is built are copies of like elements' compounds, so a missing competing phase is likelier than usual.", "The gap in r²SCAN is typically 20 to 30% too narrow, by our tests.", "With spin–orbit coupling a gap in r²SCAN is usually too narrow, so it needn't be nearer the real one than the gap without.", "r²SCAN can choose the wrong magnetic order, or give one to a crystal that really has none."], "caution": "Some of these results are doubtful; see the notes after them.", "structure": {"cell": {"a": 8.645}, "sites": [["Ra", "8c", 0.25, 0.25, 0.25], ["Cm", "4a", 0, 0, 0], ["Sb", "4b", 0.5, 0.5, 0.5], ["O", "24e", 0.2681, 0, 0]], "relaxed_in": "r²SCAN", "starting_structure": "a guess, made by putting other elements into another crystal's structure, with its cell estimated from like compounds, by learned potentials and a fit to DFT's volumes"}, "values": {"filled_shells": {"Cm 6d": {"electrons_per_atom": 1.4, "centre_eV": -3.65, "lower_mark_eV": -8.8, "upper_mark_eV": -2.2}, "Cm 5f": {"electrons_per_atom": 7.2, "centre_eV": -0.98, "lower_mark_eV": -2.6, "upper_mark_eV": -0.3}, "Sb 5s": {"electrons_per_atom": 0.7, "centre_eV": -8.2, "lower_mark_eV": -8.6, "upper_mark_eV": -7.8}, "Sb 5p": {"electrons_per_atom": 1.1, "centre_eV": -4.98, "lower_mark_eV": -5.6, "upper_mark_eV": -4.1}, "O 2p": {"electrons_per_atom": 5.1, "centre_eV": -2.67, "lower_mark_eV": -5.4, "upper_mark_eV": -1.3}}, "shares_within_0.3_eV_of_the_valence_band_top_percent": {"Cm 5f": 65, "O 2p": 32, "the rest": 2}, "shares_within_0.3_eV_of_the_conduction_band_bottom_percent": {"Sb 5s": 20, "O 2p": 17, "Cm 5f": 3, "the rest": 59}, "shares_of_the_highest_filled_state_percent": {"Cm 5f": 58, "O 2p": 40, "the rest": 2}, "shares_of_the_lowest_empty_state_percent": {"Sb 5s": 19, "O 2p": 15, "the rest": 66}}, "ground_state": {"method": "r²SCAN", "program": "our DFT code", "energy_above_hull_meV_per_atom": 0, "magnetic_order": "antiferromagnetic"}, "notes_on_the_results": {"notes": ["The rest of the states lies in shells that aren't named, such as most elements' outer s, or in no orbital, as between the atoms. At the conduction-band bottom it is so large that the named shells are a poor description. Most metals' empty p shells aren't projected on, so their neighbours' counts and shares take in part of that weight.", "The remaining notes are on the crystal's structure and ground state.", "The crystal's relaxation began in space group R-3 with 10 atoms in the primitive cell, and ended within 0.03 Å of the higher symmetry of space group Fm-3m."]}, "run_times": {"this_property": ["Our DFT code, r²SCAN single point with density of states, 2 runs (20 atoms, 48 k-points, 567-point k-mesh for the density of states, spin-polarised): 79 s to 2.0 min each on 16 vCPUs (Intel Xeon).", "Of these, the runs added for the analysis of the shells (methods run: r²SCAN) used 21 vCPU-minutes.", "Of these, the runs added for the analysis of the band edges (methods run: r²SCAN) used 31 vCPU-minutes.", "A calculation may also rest on runs that weren't added for it."]}}